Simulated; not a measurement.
{"formula": "Ba2RuOF6", "space_group": "Cc", "property": "spontaneous polarisation and its reversal", "method": {"name": "r²SCAN, with a search for a non-polar structure from which the Berry phase could be followed, at 0 K", "program": "The DFT code, with our own scripts for that search", "known_error": "In our tests on eight crystals a second program repeated the reference's energy within about 4 meV per atom, but those references all had sound paths to their crystals, and lay less than 200 meV per atom above them."}, "notes": ["The reference was relaxed with its symmetry held, and is given with its own axes, origin and order of sites.", "The search went on to far references, which take a large shear, or a shift of over 1.2 Å for some atom or 0.56 Å as a root mean square.", "Of six far references that were found, DFT was given only the two that a learned potential, PET-OMat, chose after relaxing each itself. No value here is the potential's.", "References were sought only in the crystal's primitive cell. An antipolar order that needs a larger cell wasn't tried, and could lie far lower, even below the crystal."], "caution": "Some of these results are doubtful; see the notes after them.", "structure": {"cell": {"a": 11.495, "b": 9.312, "c": 7.135, "beta": 125.66}, "sites": [["Ba", "4a", 0, 0.1204, 0], ["Ba", "4a", 0.2012, 0.3312, 0.6565], ["Ru", "4a", 0.3725, 0.0027, 0.5367], ["O", "4a", 0.3669, 0.0388, 0.7821], ["F", "4a", -0.0027, 0.1537, 0.3674], ["F", "4a", 0.0634, 0.4072, 0.1817], ["F", "4a", 0.1783, 0.09, 0.8711], ["F", "4a", 0.2769, 0.1924, 0.3923], ["F", "4a", 0.3175, 0.4612, 0.0513], ["F", "4a", 0.4708, 0.1799, 0.1883]], "relaxed_in": "r²SCAN", "starting_structure": "a guess, made by putting other elements into another crystal's structure, and relaxing or resizing it with learned potentials"}, "values": {"spontaneous_polarisation_μC_per_cm2": null, "switching_barrier_upper_bound_meV_per_atom": null, "polar_well_depth_upper_bound_meV_per_atom": null, "ideal_switching_field_upper_bound_MV_per_cm": null, "reference_energy_above_the_crystal_meV_per_atom": 190, "reference_structure": {"space_group": "C2/c", "cell": {"a": 12.047, "b": 9.219, "c": 7.167, "beta": 122.7}, "sites": [["Ba", "8f", 0.1613, 0.3658, 0.1861], ["Ru", "4e", 0, 0.9864, 0.25], ["O", "4a", 0, 0, 0], ["F", "4e", 0, 0.2133, 0.25], ["F", "4e", 0, 0.5277, 0.25], ["F", "8f", 0.1247, 0.174, 0.8585], ["F", "8f", 0.2399, 0.1015, 0.3857]]}}, "ground_state": {"method": "r²SCAN", "program": "dft", "energy_above_hull_meV_per_atom": 6, "magnetic_order": "none"}, "notes_on_the_results": {"notes": ["Those differ slightly, which adds to the error of any difference between the runs, and can by itself fail a check.", "No polarisation or barrier is given. The reference is a non-polar structure halfway to the reversed crystal, but it has no gap, or one under 0.15 eV, in r²SCAN (whose gaps are usually too narrow). Each atom is taken straight to a nearby place of its kind in the reversed copy, so routes on which a group turns far, and most on which layers slide, aren't tried.", "With no path to it, a reference this high says little of how firmly the crystal is polar, and no depth is given for the polar well.", "A far one, in space group C2/m, lies 21.3 meV per atom above the crystal. It gives no polarisation, since on the way to it the gap closes, or falls under 0.15 eV, in r²SCAN (whose gaps are usually too narrow).", "A far one, in space group C2/c, lies 66.8 meV per atom above the crystal. It gives no polarisation, since it has no gap, or one under 0.15 eV, in r²SCAN (whose gaps are usually too narrow).", "The remaining notes are on the crystal's structure and ground state.", "In r²SCAN, a gap as narrow as this crystal's is often half the real one, or less."]}, "run_times": {"this_property": ["r²SCAN relaxation, 7 runs (20 atoms): from 17 s (60 k-points, 8 steps) to 39 s (4×4×4 k-mesh, 15 steps) on 16 vCPUs (AMD EPYC), summing to 2.8 min.", "r²SCAN single point, 2 runs (20 atoms): 20 s (256 k-points) and 21 s (294 k-points) on 16 vCPUs (AMD EPYC).", "The learned potential PET-OMat, screening of polarisation-switching paths (20 atoms, 6 paths): 38 s on 4 vCPUs (AMD EPYC).", "r²SCAN single point with band energies, 4 runs (20 atoms): from 11 s (147 k-points, bands at 9 k-points) to 32 s (147 k-points, bands at 210 k-points) on 16 vCPUs (AMD EPYC), summing to 86 s.", "r²SCAN single point with Berry-phase polarisation, 7 runs (20 atoms, 150 k-points): 19 to 32 s each on 16 vCPUs (AMD EPYC), summing to 3.3 min.", "r²SCAN single point with Berry-phase polarisation, 2 runs (20 atoms, 150 k-points): 2.4 to 2.8 min each on 16 vCPUs (AMD EPYC).", "r²SCAN single point with Berry-phase polarisation, stopped by an error, 2 runs (20 atoms, 150 k-points): 55 to 57 s each on 16 vCPUs (AMD EPYC).", "Together these used 4.1 vCPU-hours."]}}